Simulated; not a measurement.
{"property": "segregation of a dopant, solute or vacancy to a planar fault", "host": "ZnO", "host_structure": "wurtzite", "fault": "I1 stacking fault on (0 0 0 1)", "guest": "Mg on a site of Zn, neutral", "series": ["Guests on sites of Zn at the I1 stacking fault on (0 0 0 1) in wurtzite ZnO"], "definition": "A segregation energy is that of the cell with the guest at a site, less that with it at the reference, 11.4 Å from the fault's middle. A negative one means that the fault binds the guest. The record is for this charge alone, which needn't be the stable one.", "method": "r²SCAN, with plane waves and PAW, in a fixed periodic cell of 216 sites, in which the faults lie 23 Å apart and the guest 11.2 Å from its images. The learned potential PET-MAD, which knows no charge, relaxed 24 starts, with the guest or its neighbours pushed off each site. r²SCAN relaxed every atom, from each ideal site, shaken and without symmetry. The plane waves faded out smoothly about a cutoff of 540 eV, with Gaussian smearing of 0.01 eV, and energies are taken to zero width. The k-mesh was 2×2×1, shifted off Γ. The DFT code's search for lower electronic states ran on each final structure, and included magnetic ones. HSE06 and PBEsol repeated the main sites as single points on r²SCAN's structures, at 510 and 510 eV. The structures were scaled by 0.999 for PBEsol, which brings the pure host to that functional's own volume. There is no spin–orbit coupling, and no vibration or temperature. Neighbours are listed out to 2.40 Å, or to 1.22 times the nearest one's distance if that is more.", "known_errors": "No segregation energy has been checked against a measurement. Wider or longer cells moved ten guests' energies by 0.003 eV (3%) on average, and at most by 0.019. A search with about three times the starts, and harder shakes, changed one of 32 cases drawn at random by over 0.01 eV: an interstitial H, by 0.08. None of those guests had a lone pair.", "segregation_energy_on_the_site_nearest_the_fault's_middle_eV": {"r2SCAN": 0.005, "HSE06": 0.006, "PBEsol": 0.004}, "agreement": "Every method is within 0.01 of zero.", "lowest_site_near_the_fault": {"height_ang": 4.23, "segregation_energy_eV": {"r2SCAN": 0.0, "HSE06": 0.0, "PBEsol": 0.0}}, "sites": [{"height_ang": -0.99, "segregation_energy_eV": {"r2SCAN": 0.005, "HSE06": 0.006, "PBEsol": 0.004}, "r2SCAN": {"without_the_guest": {"stacking": "cubic", "neighbours_ang": "3 O at 1.971, 1 O at 1.983", "bader_charge_e": 1.29}, "neighbours_ang": "3 O at 1.962, 1 O at 1.974", "move_off_the_site_ang": 0.01, "bader_charge_e": 1.74, "gap_on_a_mesh_that_misses_the_band_edges_eV": 1.91}}, {"height_ang": 1.62, "segregation_energy_eV": {"r2SCAN": 0.018, "HSE06": 0.019, "PBEsol": 0.017}, "r2SCAN": {"without_the_guest": {"stacking": "hexagonal", "neighbours_ang": "3 O at 1.971, 1 O at 1.978", "bader_charge_e": 1.28}, "neighbours_ang": "4 O at 1.963", "move_off_the_site_ang": 0.01, "bader_charge_e": 1.74, "gap_on_a_mesh_that_misses_the_band_edges_eV": 1.9}}, {"height_ang": -3.6, "segregation_energy_eV": {"r2SCAN": 0.001}, "r2SCAN": {"without_the_guest": {"stacking": "hexagonal", "neighbours_ang": "3 O at 1.971, 1 O at 1.978", "bader_charge_e": 1.29}, "neighbours_ang": "3 O at 1.962, 1 O at 1.969", "move_off_the_site_ang": 0.01, "bader_charge_e": 1.74, "gap_on_a_mesh_that_misses_the_band_edges_eV": 1.91}}, {"height_ang": 4.23, "segregation_energy_eV": {"r2SCAN": 0.0, "HSE06": 0.0, "PBEsol": 0.0}, "r2SCAN": {"without_the_guest": {"stacking": "hexagonal", "neighbours_ang": "3 O at 1.971, 1 O at 1.978", "bader_charge_e": 1.29}, "neighbours_ang": "3 O at 1.962, 1 O at 1.969", "move_off_the_site_ang": 0.01, "bader_charge_e": 1.74, "gap_on_a_mesh_that_misses_the_band_edges_eV": 1.9}}, {"height_ang": 9.44, "segregation_energy_eV": {"r2SCAN": 0.0}, "r2SCAN": {"without_the_guest": {"stacking": "hexagonal", "neighbours_ang": "3 O at 1.971, 1 O at 1.978", "bader_charge_e": 1.29}, "neighbours_ang": "3 O at 1.962, 1 O at 1.969", "move_off_the_site_ang": 0.01, "bader_charge_e": 1.74, "gap_on_a_mesh_that_misses_the_band_edges_eV": 1.9}}, {"height_ang": -11.42, "role": "the reference", "stands_at_eV": 0.0, "r2SCAN": {"without_the_guest": {"stacking": "hexagonal", "neighbours_ang": "3 O at 1.971, 1 O at 1.978", "bader_charge_e": 1.29}, "neighbours_ang": "3 O at 1.962, 1 O at 1.969", "move_off_the_site_ang": 0.01, "bader_charge_e": 1.74, "gap_on_a_mesh_that_misses_the_band_edges_eV": 1.9}}], "change_in_the_fault's_energy_for_each_percent_of_those_sites_mJ_per_m2": {"about": "It's an estimate for dilute guests spread at random, with no segregation. One part sums the energies on the 4 atomic planes of Zn nearest the fault, and is uncertain by about 0.4, from the reference alone. The other is from the clean fault's energies in the DFT code under biaxial strains of ±2%, as each per cent changes the lattice by −0%, taken as alike along all axes.", "r2SCAN": 0.4, "its_parts": {"from_the_sites": 0.4, "from_the_lattice": 0.0}}, "relaxation_volume_at_the_reference_from_the_cell's_pressure_r2SCAN_ang3": 0.0, "clean_fault_r2SCAN": {"energy_mJ_per_m2": 34.0, "expansion_along_the_normal_ang": 0.012, "volume_for_each_site_ang3": 11.82}, "perfect_crystal_r2SCAN": {"space_group": "P6_3mc (186)", "unstrained_cell_to_which_the_indices_refer": {"a_ang": 3.236, "b_ang": 3.236, "c_ang": 5.212, "alpha": 90.0, "beta": 90.0, "gamma": 120.0}, "bulk_modulus_at_fixed_shape_and_sites_GPa": 150, "unstrained_gap_eV": 1.26}, "structures_r2SCAN": {"about": "The atoms are those nearest the guest, in Å from it, with z along the fault's normal.", "cell_ang": [[9.707, -5.604, 0.0], [0.0, 11.208, 0.0], [-1.618, 0.934, 23.465]], "at_a_height_of_-0.99_ang": ["Mg 0.000 0.000 0.000", "O 1.613 -0.932 -0.615", "O -1.613 -0.932 -0.615", "O 0.000 1.863 -0.615", "O 0.000 0.000 1.974", "Zn 1.626 -0.939 -2.592", "Zn -1.626 -0.939 -2.592", "Zn 0.000 1.877 -2.592", "O 0.000 0.000 -3.210", "Zn 1.611 0.930 2.626", "Zn -0.001 -1.862 2.626", "Zn -1.612 0.930 2.626", "Zn 1.613 2.806 0.009", "Zn 3.237 -0.006 0.009", "Zn -1.624 -2.800 0.009", "Zn 1.624 -2.800 0.009", "Zn -3.237 -0.006 0.009", "Zn -1.613 2.806 0.009"], "at_the_reference": ["Mg 0.000 0.000 0.000", "O -1.613 -0.931 -0.616", "O 1.613 -0.931 -0.616", "O 0.000 1.862 -0.616", "O 0.000 0.000 1.969", "Zn -1.626 -0.939 -2.593", "Zn 1.625 -0.939 -2.593", "Zn 0.000 1.877 -2.593", "O 0.000 0.000 -3.211", "Zn -1.612 -0.931 2.618", "Zn 1.612 -0.931 2.617", "Zn 0.000 1.861 2.618", "Zn 1.613 2.807 0.006", "Zn 3.237 -0.007 0.006", "Zn -1.625 -2.800 0.006", "Zn 1.625 -2.800 0.006", "Zn -3.237 -0.007 0.006", "Zn -1.613 2.807 0.006"]}, "run_times": ["r²SCAN relaxation of the perfect crystal, in the DFT code (4 atoms): 13 s on 8 vCPUs (AMD EPYC).", "r²SCAN relaxation of a fault, with single points of it and of the perfect crystal, in the DFT code (18 atoms): 54 s on 16 vCPUs (AMD EPYC).", "a search of a guest's sites and forms on the learned potential PET-MAD (216 atoms): 66 s on 16 vCPUs (Intel Xeon).", "r²SCAN runs of the wide cell without a guest, in the DFT code, 2 runs (216 atoms): 43 to 176 s each on 16 vCPUs (AMD EPYC, Intel Xeon).", "r²SCAN relaxation and single point of a guest at one site, in the DFT code, 6 runs (216 atoms): 300 to 1,341 s each on 16 vCPUs (AMD EPYC, Intel Xeon).", "HSE06 single points on r²SCAN's structures, in the DFT code (216 atoms): 101 s on one H100.", "PBEsol search for the perfect crystal's volume, in the DFT code (4 atoms): 4 s on 8 vCPUs (AMD EPYC).", "PBEsol single points on r²SCAN's structures, in the DFT code, 4 runs (216 atoms): 270 to 357 s each on 16 vCPUs (AMD EPYC 9755, Intel Xeon)."]}